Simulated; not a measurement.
{"formula": "Ca3YRhO6", "space_group": "R-3c", "property": "infrared spectrum", "method": {"name": "r²SCAN, from the harmonic vibrations at Γ and the Born charges", "program": "dft", "known_error": "In our tests of r²SCAN on 200 measured infrared and Raman lines of 41 crystals, half of the frequencies were within 1.6% and nine in ten within 7%, soft ones worst, but no intensity was compared with a measurement."}, "notes": ["By symmetry, the optical modes are 4A1g + 10Eg, seen in Raman spectra alone; 6A2u + 11Eu, seen in infrared spectra alone; and 5A1u + 6A2g, seen in neither.", "Only a few kinds of bond are examined in naming a mode's motion, so it may also stretch others.", "The lines are at their harmonic, transverse frequencies. Stability away from Γ wasn't calculated. Intensities are areas, averaged over directions and for a mole of the formula as it's written. A relative one has the largest as 100, and is null where symmetry forbids the line. Brackets give the direction of the field that is absorbed. Only the main shares of the kinetic energy are given.", "The remaining notes are on the crystal's structure and ground state.", "In our tests on compounds of Rh, Ir, Pd, Pt or Au with oxygen or a halogen, the gap in r²SCAN was typically 30 to 50% narrower than HSE06's, which may itself be too wide."], "caution": "Some of these results are doubtful; see the notes after them.", "structure": {"cell": {"a": 9.339, "c": 11.086}, "sites": [["Ca", "18e", 0.3682, 0, 0.25], ["Y", "6a", 0, 0, 0.25], ["Rh", "6b", 0, 0, 0], ["O", "36f", 0.0281, 0.1894, 0.3892]], "relaxed_in": "r²SCAN", "starting_structure": "a guess, made by putting other elements into a known structure and scaling its cell"}, "values": {"infrared_active_lines": 17, "strongest_line_cm-1": 403, "its_intensity_km_per_mol": 1440, "total_intensity_km_per_mol": 7453, "highest_polar_longitudinal_frequency_cm-1": 638, "lines": [{"frequency_cm-1": 106, "symmetry": "Eg", "relative_intensity": null, "raman_active": true, "kinetic_energy": "Y 60%, O 20%, Ca 20%"}, {"frequency_cm-1": 139, "symmetry": "Eu (⊥ c)", "relative_intensity": 7, "raman_active": false, "kinetic_energy": "Rh 54%, O 37%"}, {"frequency_cm-1": 151, "symmetry": "A2u (∥ c)", "relative_intensity": 5, "raman_active": false, "kinetic_energy": "Ca 78%, Y 16%"}, {"frequency_cm-1": 155, "symmetry": "A2g", "relative_intensity": null, "raman_active": false, "kinetic_energy": "Ca 65%, Y 28%"}, {"frequency_cm-1": 163, "symmetry": "Eg", "relative_intensity": null, "raman_active": true, "kinetic_energy": "Ca 92%"}, {"frequency_cm-1": 166, "symmetry": "A2g", "relative_intensity": null, "raman_active": false, "kinetic_energy": "O 85%"}, {"frequency_cm-1": 167, "symmetry": "A1g", "relative_intensity": null, "raman_active": true, "kinetic_energy": "Ca 98%"}, {"frequency_cm-1": 171, "symmetry": "Eu (⊥ c)", "relative_intensity": 53, "raman_active": false, "kinetic_energy": "Ca 40%, Rh 28%, O 19%"}, {"frequency_cm-1": 175, "symmetry": "Eu (⊥ c)", "relative_intensity": 0, "raman_active": false, "kinetic_energy": "Ca 73%"}, {"frequency_cm-1": 176, "symmetry": "A2u (∥ c)", "relative_intensity": 13, "raman_active": false, "kinetic_energy": "Ca 58%, O 30%"}, {"frequency_cm-1": 193, "symmetry": "Eg", "relative_intensity": null, "raman_active": true, "kinetic_energy": "Ca 71%, O 29%"}, {"frequency_cm-1": 203, "symmetry": "A1u", "relative_intensity": null, "raman_active": false, "kinetic_energy": "Ca 45%, O 29%, Rh 26%"}, {"frequency_cm-1": 211, "symmetry": "A2g", "relative_intensity": null, "raman_active": false, "kinetic_energy": "Ca 62%, Y 25%"}, {"frequency_cm-1": 215, "symmetry": "A1g", "relative_intensity": null, "raman_active": true, "kinetic_energy": "O 98%"}, {"frequency_cm-1": 216, "symmetry": "Eu (⊥ c)", "relative_intensity": 76, "raman_active": false, "kinetic_energy": "Ca 71%, Y 16%"}, {"frequency_cm-1": 221, "symmetry": "A2u (∥ c)", "relative_intensity": 0, "raman_active": false, "kinetic_energy": "O 70%, Ca 27%"}, {"frequency_cm-1": 237, "symmetry": "A1u", "relative_intensity": null, "raman_active": false, "kinetic_energy": "Rh 46%, Ca 37%, O 17%"}, {"frequency_cm-1": 251, "symmetry": "Eu (⊥ c)", "relative_intensity": 0, "raman_active": false, "kinetic_energy": "Ca 68%, Y 23%"}, {"frequency_cm-1": 252, "symmetry": "Eg", "relative_intensity": null, "raman_active": true, "kinetic_energy": "O 70%, Ca 30%"}, {"frequency_cm-1": 272, "symmetry": "A2u (∥ c)", "relative_intensity": 63, "raman_active": false, "kinetic_energy": "Y 50%, Rh 22%, O 22%"}, {"frequency_cm-1": 272, "symmetry": "A2g", "relative_intensity": null, "raman_active": false, "kinetic_energy": "Ca 53%, O 26%, Y 21%"}, {"frequency_cm-1": 281, "symmetry": "Eg", "relative_intensity": null, "raman_active": true, "kinetic_energy": "Ca 70%, O 27%"}, {"frequency_cm-1": 293, "symmetry": "Eu (⊥ c)", "relative_intensity": 2, "raman_active": false, "kinetic_energy": "O 75%, Rh 18%"}, {"frequency_cm-1": 307, "symmetry": "A1u", "relative_intensity": null, "raman_active": false, "kinetic_energy": "O 77%, Ca 17%"}, {"frequency_cm-1": 329, "symmetry": "Eg", "relative_intensity": null, "raman_active": true, "kinetic_energy": "O 71%, Y 20%"}, {"frequency_cm-1": 340, "symmetry": "Eu (⊥ c)", "relative_intensity": 5, "raman_active": false, "kinetic_energy": "O 82%"}, {"frequency_cm-1": 380, "symmetry": "Eg", "relative_intensity": null, "raman_active": true, "kinetic_energy": "O 96%"}, {"frequency_cm-1": 382, "symmetry": "Eu (⊥ c)", "relative_intensity": 2, "raman_active": false, "kinetic_energy": "O 89%"}, {"frequency_cm-1": 386, "symmetry": "Eg", "relative_intensity": null, "raman_active": true, "kinetic_energy": "O 86%"}, {"frequency_cm-1": 403, "symmetry": "A2u (∥ c)", "relative_intensity": 100, "raman_active": false, "kinetic_energy": "O 77%, Rh 16%"}, {"frequency_cm-1": 414, "symmetry": "A2g", "relative_intensity": null, "raman_active": false, "kinetic_energy": "O 70%, Y 26%"}, {"frequency_cm-1": 423, "symmetry": "Eu (⊥ c)", "relative_intensity": 11, "raman_active": false, "kinetic_energy": "O 95%"}, {"frequency_cm-1": 480, "symmetry": "A2u (∥ c)", "relative_intensity": 32, "raman_active": false, "kinetic_energy": "O 73%, Rh 20%", "motion": "stretches Rh–O"}, {"frequency_cm-1": 486, "symmetry": "A1g", "relative_intensity": null, "raman_active": true, "kinetic_energy": "O 100%"}, {"frequency_cm-1": 500, "symmetry": "A1u", "relative_intensity": null, "raman_active": false, "kinetic_energy": "O 79%, Rh 21%", "motion": "stretches Rh–O"}, {"frequency_cm-1": 509, "symmetry": "Eu (⊥ c)", "relative_intensity": 92, "raman_active": false, "kinetic_energy": "O 77%, Rh 21%", "motion": "stretches Rh–O"}, {"frequency_cm-1": 550, "symmetry": "A1u", "relative_intensity": null, "raman_active": false, "kinetic_energy": "O 98%"}, {"frequency_cm-1": 555, "symmetry": "Eg", "relative_intensity": null, "raman_active": true, "kinetic_energy": "O 100%", "motion": "stretches Rh–O"}, {"frequency_cm-1": 560, "symmetry": "Eu (⊥ c)", "relative_intensity": 53, "raman_active": false, "kinetic_energy": "O 84%", "motion": "stretches Rh–O"}, {"frequency_cm-1": 577, "symmetry": "Eg", "relative_intensity": null, "raman_active": true, "kinetic_energy": "O 99%", "motion": "stretches Rh–O"}, {"frequency_cm-1": 585, "symmetry": "A2g", "relative_intensity": null, "raman_active": false, "kinetic_energy": "O 99%", "motion": "stretches Rh–O"}, {"frequency_cm-1": 611, "symmetry": "A1g", "relative_intensity": null, "raman_active": true, "kinetic_energy": "O 100%", "motion": "stretches Rh–O"}]}, "ground_state": {"method": "r²SCAN", "program": "dft", "energy_above_hull_meV_per_atom": 37, "magnetic_order": "none"}, "notes_on_the_results": {"notes": ["The second strongest line, at 509 cm⁻¹, is 92% as strong as the strongest, so a small error could make them change places.", "The Born charges, as means over directions and each element's atoms, are 2.61 for Ca, 3.61 for Y, 1.33 for Rh and −2.13 for O. A line's dipole needn't follow from the mean Born charges, since their principal values run from 2.38 to 6.07 for Y and from −2.92 to −1.48 for O."]}, "run_times": {"this_property": ["r²SCAN DFPT Γ-point phonons, permittivity and Born charges with their ground state (22 atoms, 54 k-points, further k-points of its own for the field's response): 73 s on 16 vCPUs (Intel Xeon)."]}}